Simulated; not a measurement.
{"material": "Im-3m W(110) on Cmcm SnSe(010)", "family": "metals on semiconductors and insulators", "design": {"substrate": "SnSe Cmcm", "film": "W", "fit": 1}, "method": "One abrupt interface between two stoichiometric slabs in vacuum, at 0 K, with the film strained to the substrate. Indices are on the axes of each space group's standard setting. Each crystal was relaxed beforehand in r²SCAN+rVV10 in VASP. The learned potential PET-MAD ranked its faces and endings, and with D3 chose the arrangement, and but for magnetic metals and some other magnets set the film's thinning and inner displacements and each slab's far face, which DFT holds as they are. r²SCAN+rVV10 in our DFT code (PAW, 480 eV, dipole correction) relaxed up to 6 Å on each side of the interface, and the same atoms of each slab alone, for up to three pairs of endings. The values are those of the pair with the highest work of separation less the cost of its two cuts, which is the potential's less what the bare slabs gain in DFT. Band edges are those of the unstrained bulk crystals in HSE06, plus any spin–orbit shift from r²SCAN in VASP, lined up by the atoms' potentials in each slab's middle, and followed to the interface along any field there.", "check_against_measurements": {"summary": "The barriers were compared with published measurements on 249 pairs, whatever face was measured and with a pair's two barriers related by its measured gap, and were 0.45 eV off for electrons and 0.53 for holes (root mean square), with the largest misses on wide gaps. Their differences between two substrates under one metal beat predicting none, though for electrons only narrowly without the gaps of over 5 eV, but those between two metals on one substrate didn't: they were 0.44 eV off against 0.38, though 70% of those measured at 0.2 eV or more had the right sign. The works were compared with those of 62 pairs, mostly from liquid drops on ceramics or glass and then raised by 28% (the median by which the solid metals' calculated surface energies exceed their liquids' measured surface tensions), and were 0.76 J/m² too high on average, most of all on nitrides, SiC and diamond, and their differences were worse than predicting none (1.04 against 0.54 J/m²). The dipole is unchecked. Where two metals' barriers were calculated to differ by 0.65 eV or more, the measured difference was typically a third of that, so a ranking of metals is the calculation's, and may not hold in real contacts. The 25 electron barriers that were calculated at 0.6 eV or less, with 1.5 eV or more for holes, were 0.5 eV too low on average. About a fifth of the library was added after this comparison: most of its magnets, ordered alloys and semimetals, every crystal of over 24 atoms, and those with Pr, Nd or a noble gas. Eleven electron barriers with those metals, seven of them Cr's, were then 0.77 eV off, or 0.43 without Cr on BN, which was 2.2 eV too low. Three more were stopped unfinished.", "properties": {"electron barrier": {"bar": "missed, with an error in a change of substrate of 0.63 eV, against a bar of 0.40 and 1.31 for predicting no change", "least_change_taken_as_resolved": "0.65 eV"}, "hole barrier": {"bar": "missed, with an error in a change of substrate of 0.80 eV, against a bar of 0.40 and 1.71 for predicting no change", "least_change_taken_as_resolved": "0.8 eV"}}, "failed": {"a barrier's change between two metals on one substrate": "an error of 0.44 eV, against a bar of 0.40 and 0.38 for predicting no change", "work of separation": "an error in a change of 1.04 J/m², against a bar of 0.45 and 0.54 for predicting no change"}}, "warnings": ["Nothing tests how far the two crystals would react in time, or whether this interface could be grown. Other faces, endings or oxygen contents can give very different values."], "caution": "Some of these results are doubtful; see the notes after them.", "substrate": {"formula": "SnSe", "space_group": "Cmcm", "lattice_lengths_A": [4.255, 11.738, 4.228], "face": "(010)", "cells_in_the_ending": 1, "outer_planes_before_relaxing": "SnSe, SnSe at 2.8 Å", "on_the_relaxed_bare_face": "each element's outermost atom lies at a depth of 0.0 Å for Sn and 0.3 Å for Se", "hse06_gap_eV": 0.49, "r2scan_rvv10_gap_without_spin_orbit_coupling_eV": 0.32, "spin_orbit_coupling_included": true, "bare_ionisation_energy_eV": 4.43, "bare_electron_affinity_eV": 3.95}, "film": {"formula": "W", "space_group": "Im-3m", "lattice_lengths_A": [3.159, 3.159, 3.159], "face": "(110)", "cells_in_the_ending": 1, "outer_planes_before_relaxing": "W, W at 2.2 Å", "note": "The lattice lengths are the unstrained crystal's, and the bare levels the strained film's.", "bare_work_function_eV": 5.11}, "fit": "8 cells of W(110) on 3 of SnSe(010), with [1-10] along [100], in 54.0 Å² and 96 atoms; the film is strained by +0.4% and −4.8% in the plane and +1.9% along its normal", "values": {"electron_barrier_eV": 0.51, "hole_barrier_eV": -0.02, "work_of_separation_J_per_m2": 2.01, "shortest_distance_across_A": 2.51, "interface_dipole_eV": 0.65}, "standard_errors": {"electron_barrier_eV": 0.2, "hole_barrier_eV": 0.2, "interface_dipole_eV": 0.2}, "definitions": {"electron_barrier_eV": "The substrate's conduction edge less the Fermi level.", "hole_barrier_eV": "The Fermi level less the substrate's valence edge.", "work_of_separation_J_per_m2": "The energy to part the interface into two relaxed slabs, with the film still strained.", "shortest_distance_across_A": "The shortest distance between an atom of the substrate and one of the film.", "interface_dipole_eV": "How far joining raises the film's levels against the substrate's, from where a common vacuum level puts them.", "standard_errors": "Rough allowances for tied endings, a field in a slab, charge in r²SCAN's bands or a semimetal's gap on the k-mesh. They aren't statistical, and leave out the method's own error."}, "search": ["the learned potential PET-MAD, with D3's dispersion, relaxed 32 placings, and has a work of separation of 2.09 J/m² for this one", "SnSe ends, before relaxing and in one cell of its face, in SnSe, SnSe at 2.8 Å"], "other_endings": [], "bonding": "shortest distance across 2.51 Å (W–Se, the film's atom first); contacts within 1.17 times their covalent radii and 0.7 Å of both atoms' shortest: W–Se 14.8 per nm² at 2.51–2.81 Å, W–Sn 11.1 per nm² at 2.85–3.05 Å", "structure": {"cell_A": [[0.0, 4.255, 0.0], [-12.685, 0.0, 0.0], [0.0, 0.0, 48.0]], "symbols": "Sn Se Se Sn Sn Se Se Sn Sn Se Se Sn Sn Se Se Sn Sn Se Se Sn Sn Se Se Sn Sn Se Se Sn Sn Se Se Sn Sn Se Se Sn Sn Se Se Sn Sn Se Se Sn Sn Se Se Sn W W W W W W W W W W W W W W W W W W W W W W W W W W W W W W W W W W W W W W W W W W W W W W W W", "substrate_atoms": 48, "positions_from_the_learned_potential_A": [[-7.54, 4.09, 6.67], [-5.26, 2.06, 6.92], [-7.38, 4.18, 9.37], [-5.44, 1.94, 9.62], [-7.4, 2.13, 12.61], [-5.29, 0.0, 12.85], [-7.4, 2.13, 15.31], [-5.29, 0.0, 15.56], [-7.4, 0.0, 18.48], [-5.29, 2.13, 18.72], [-7.4, 0.0, 21.18], [-5.29, 2.13, 21.43], [-7.39, 3.31, 24.43], [-5.27, 0.78, 24.53], [-5.23, 1.05, 27.94], [-3.18, 3.27, 27.46], [-3.31, 4.09, 6.67], [-1.04, 2.06, 6.92], [-3.16, 4.18, 9.37], [-1.21, 1.94, 9.62], [-3.17, 2.13, 12.61], [-1.06, 0.0, 12.85], [-3.17, 2.13, 15.31], [-1.06, 0.0, 15.56], [-3.17, 0.0, 18.48], [-1.06, 2.13, 18.72], [-3.17, 0.0, 21.18], [-1.06, 2.13, 21.43], [-3.18, 3.32, 24.29], [-1.06, 0.8, 24.43], [-1.22, 1.24, 27.78], [-11.98, 3.33, 27.44], [-11.76, 4.09, 6.67], [-9.49, 2.06, 6.92], [-11.61, 4.18, 9.37], [-9.67, 1.94, 9.62], [-11.63, 2.13, 12.61], [-9.51, 0.0, 12.85], [-11.63, 2.13, 15.31], [-9.51, 0.0, 15.56], [-11.63, 0.0, 18.48], [-9.51, 2.13, 18.72], [-11.63, 0.0, 21.18], [-9.51, 2.13, 21.43], [-11.6, 3.37, 24.35], [-9.47, 0.79, 24.67], [-9.88, 1.52, 28.04], [-7.3, 3.05, 27.55], [-3.57, 2.34, 41.33], [-1.99, 2.34, 39.14], [-3.58, 2.34, 36.87], [-1.99, 2.34, 34.59], [-3.57, 2.35, 32.32], [-1.98, 2.35, 30.06], [-5.15, 0.21, 41.33], [-3.57, 0.21, 39.14], [-5.16, 0.21, 36.87], [-3.57, 0.21, 34.59], [-5.16, 0.23, 32.32], [-3.6, 0.19, 30.05], [-6.74, 2.34, 41.33], [-5.16, 2.34, 39.14], [-6.75, 2.34, 36.87], [-5.16, 2.34, 34.6], [-6.74, 2.34, 32.32], [-5.16, 2.36, 30.11], [-8.32, 0.21, 41.33], [-6.74, 0.21, 39.14], [-8.33, 0.21, 36.87], [-6.74, 0.21, 34.6], [-8.33, 0.21, 32.33], [-6.74, 0.2, 30.03], [-9.91, 2.34, 41.33], [-8.33, 2.34, 39.14], [-9.92, 2.34, 36.87], [-8.33, 2.34, 34.6], [-9.92, 2.32, 32.36], [-8.34, 2.34, 30.07], [-11.49, 0.21, 41.33], [-9.92, 0.21, 39.14], [-11.5, 0.21, 36.87], [-9.92, 0.21, 34.61], [-11.51, 0.2, 32.33], [-9.91, 0.19, 30.14], [-0.39, 2.34, 41.33], [-11.5, 2.34, 39.14], [-0.4, 2.34, 36.87], [-11.51, 2.34, 34.6], [-0.41, 2.33, 32.32], [-11.46, 2.35, 30.08], [-1.98, 0.21, 41.33], [-0.4, 0.21, 39.14], [-1.99, 0.21, 36.87], [-0.41, 0.21, 34.6], [-1.99, 0.21, 32.31], [-0.39, 0.2, 30.05]], "relaxed_positions_A": [[-7.54, 4.09, 6.67], [-5.26, 2.06, 6.92], [-7.38, 4.18, 9.37], [-5.44, 1.94, 9.62], [-7.4, 2.13, 12.61], [-5.29, 0.0, 12.85], [-7.4, 2.13, 15.31], [-5.29, 0.0, 15.56], [-7.4, 0.0, 18.48], [-5.29, 2.13, 18.72], [-7.4, 0.0, 21.18], [-5.29, 2.13, 21.43], [-7.36, 3.28, 24.37], [-5.26, 0.75, 24.52], [-5.24, 1.04, 27.97], [-3.12, 3.37, 27.47], [-3.31, 4.09, 6.67], [-1.04, 2.06, 6.92], [-3.16, 4.18, 9.37], [-1.21, 1.94, 9.62], [-3.17, 2.13, 12.61], [-1.06, 0.0, 12.85], [-3.17, 2.13, 15.31], [-1.06, 0.0, 15.56], [-3.17, 0.0, 18.48], [-1.06, 2.13, 18.72], [-3.17, 0.0, 21.18], [-1.06, 2.13, 21.43], [-3.16, 3.3, 24.27], [-1.05, 0.76, 24.42], [-1.19, 1.28, 27.79], [-11.89, 3.42, 27.48], [-11.76, 4.09, 6.67], [-9.49, 2.06, 6.92], [-11.61, 4.18, 9.37], [-9.67, 1.94, 9.62], [-11.63, 2.13, 12.61], [-9.51, 0.0, 12.85], [-11.63, 2.13, 15.31], [-9.51, 0.0, 15.56], [-11.63, 0.0, 18.48], [-9.51, 2.13, 18.72], [-11.63, 0.0, 21.18], [-9.51, 2.13, 21.43], [-11.59, 3.36, 24.34], [-9.45, 0.75, 24.62], [-9.85, 1.51, 28.01], [-7.34, 3.15, 27.54], [-3.58, 2.33, 41.36], [-2.0, 2.33, 39.17], [-3.59, 2.33, 36.9], [-2.0, 2.33, 34.63], [-3.59, 2.34, 32.35], [-1.99, 2.33, 30.09], [-5.16, 0.2, 41.36], [-3.58, 0.2, 39.17], [-5.17, 0.21, 36.9], [-3.59, 0.2, 34.63], [-5.17, 0.22, 32.36], [-3.61, 0.19, 30.09], [-6.75, 2.33, 41.36], [-5.17, 2.33, 39.17], [-6.76, 2.33, 36.9], [-5.17, 2.33, 34.63], [-6.75, 2.34, 32.36], [-5.18, 2.34, 30.14], [-8.33, 0.2, 41.36], [-6.76, 0.2, 39.17], [-8.34, 0.21, 36.9], [-6.76, 0.21, 34.63], [-8.34, 0.2, 32.36], [-6.76, 0.2, 30.07], [-9.92, 2.33, 41.36], [-8.34, 2.33, 39.17], [-9.93, 2.33, 36.9], [-8.34, 2.33, 34.64], [-9.94, 2.32, 32.37], [-8.34, 2.33, 30.08], [-11.51, 0.2, 41.36], [-9.93, 0.2, 39.17], [-11.52, 0.21, 36.9], [-9.93, 0.2, 34.63], [-11.52, 0.2, 32.36], [-9.92, 0.2, 30.15], [-0.41, 2.33, 41.36], [-11.51, 2.33, 39.17], [-0.42, 2.33, 36.9], [-11.52, 2.33, 34.63], [-0.42, 2.33, 32.35], [-11.48, 2.34, 30.1], [-1.99, 0.2, 41.36], [-0.41, 0.2, 39.17], [-2.0, 0.21, 36.9], [-0.42, 0.21, 34.63], [-2.0, 0.2, 32.35], [-0.41, 0.21, 30.09]], "largest_force_eV_per_A": 0.065}, "notes_on_the_results": {"known_limit": "Against measurements of liquid metals on crystals with a gap, this method's works of separation did worse than predicting no change. They are those of ideal, clean faces, and can be many times the measured ones, above all on diamond, SiC and nitrides. Our DFT code often warns that a k-mesh, which is shifted off Γ, lacks the crystal's symmetry. For 107 bulk crystals with that warning, the HSE06 gaps were within 0.1 eV of VASP's. Its effect on the slabs is untested. ", "warnings": ["The Fermi level has reached r²SCAN's own valence band, whose carriers hold it back, so the barriers are less sure. The edges are read just behind the relaxed atoms.", "A negative barrier's size isn't reliable, since the edges were corrected after the charge had settled, and the k-mesh misses the band's extremum. It means that there is little or no barrier, and that the other is about the gap.", "The joined cell has rearranged, moving an atom of Se in SnSe by 2.6 Å, and another search could end elsewhere."]}, "run_times": ["structure search with the learned potential PET-MAD and D3 (96 atoms): 157 s on 16 vCPUs (AMD EPYC).", "r²SCAN+rVV10 potentials and edges of a bulk crystal in our DFT code (4 atoms): 6 s on 16 vCPUs (AMD EPYC).", "HSE06 band edges of a bulk crystal in our DFT code (4 atoms): 9 s on 16 vCPUs (AMD EPYC).", "r²SCAN+rVV10 relaxation of a slab in our DFT code, 3 runs (48 to 96 atoms): 55 to 247 s each on 16 vCPUs (AMD EPYC).", "r²SCAN+rVV10 single point of a slab in our DFT code (96 atoms): 335 s on 60 vCPUs (Intel Xeon).", "r²SCAN+rVV10 single point of a slab in our DFT code, 2 runs (48 atoms): 65 to 148 s each on 16 vCPUs (AMD EPYC)."]}